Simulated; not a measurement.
{"material": "a (111) superlattice of perovskite SrTiO₃ and BaTiO₃, with 1 and 1 planes of cations in turn, stress-free", "wanted": "its energy against competing phases", "series": ["a (hkl) superlattice of perovskite SrTiO₃ and BaTiO₃, with 1 and 1 planes of cations in turn, stress-free: the layers' plane changes", "a (111) superlattice of perovskite SrTiO₃ and another oxide, with 1 and 1 planes of cations in turn, stress-free: that oxide changes", "a (111) superlattice of perovskite SrTiO₃ and BaTiO₃, stress-free: the number of planes of each changes"], "method": "Plane-wave PAW DFT in VASP 6.6.1 (a patched build, r10), at 0 K and without spin, in a neutral periodic cell, Sr₄Ba₄Ti₈O₂₄. It has a cutoff of 600 eV, mostly the GW potentials, a correction for Pulay stress, and 8 k-points, moved a quarter of a step off Γ. The learned potential PET-MAD searched for distortions from 34 shaken starts, and PBEsol relaxed its lowest minimum. Each functional relaxed the atoms and the lattice itself, and went on downhill wherever a vibration at Γ was unstable, alone or with a strain, whose stiffness was taken from the learned potential. So only distortions with this cell's period were tried. Each other phase has its own search and relaxations, in a cell and on a k-mesh of its own. HSE06's energies are for the r²SCAN+rVV10 structures, as PBEsol's on a fine k-mesh plus the hybrid's change from it on a coarse one.", "definitions": "A formula unit is that of the undoped host, SrTiO₃, with its share of any added or missing atoms. Energies have no zero-point or thermal part, and no surfaces. A cell's framework is the bonds of the cations on Ti's sites, up to 1.3 times each one's mean length. The cell counts as its phase while it keeps most of the ideal framework's bonds, gains few others, and keeps roughly its shape, so it may be tilted, distorted, or rebuilt around a dopant. Coordinations are Hoppe's effective ones. Other compounds of these elements, which weren't tried, may lie lower.", "known_errors": ["These energies have no check against measurements for such oxides.", "No superlattice has a check against measurements.", "In four cases, finer k-meshes moved these energies by up to 1.5 meV per formula unit (6% of that difference), and HSE06's by up to 4 meV (1% of that one).", "The learned potential slightly favours polar forms. Of the first 135 cells that were searched again from another seed, two ended lower, by 1 and 4 meV per formula unit. "], "a_formula_unit_could_split_into": {"perovskite SrTiO₃": 0.5, "perovskite BaTiO₃": 0.5}, "its energy over the compounds into which it could split, in meV per formula unit": {"r²SCAN+rVV10": 47.8, "PBEsol": 37.6, "LDA": 42.2, "HSE06": 45.2, "methods_agree_on_the_sign": "yes"}, "each_phase_in_r²SCAN+rVV10": {"perovskite": {"space_group": "R3m", "a_b_c_A": [3.952, 3.952, 3.952], "volume_per_formula_unit_A3": 61.72, "mean_bond_A_and_coordination": {"Sr": [2.787, 11.8], "Ba": [2.793, 11.9], "Ti": [1.956, 5.6]}, "framework's_bonds": {"ideal": 48, "lost": 0, "new": 0}, "largest_shift_from_an_ideal_site_A": 0.13, "HSE06_gap_eV": 3.63}, "perovskite SrTiO₃": {"space_group": "Cc", "a_b_c_A": [3.899, 3.899, 3.894], "volume_per_formula_unit_A3": 59.2, "mean_bond_A_and_coordination": {"Sr": [2.743, 11.7], "Ti": [1.949, 5.9]}, "framework's_bonds": {"ideal": 24, "lost": 0, "new": 0}, "largest_shift_from_an_ideal_site_A": 0.13, "HSE06_gap_eV": 3.49}, "perovskite BaTiO₃": {"space_group": "R3m", "a_b_c_A": [4.005, 4.005, 4.007], "volume_per_formula_unit_A3": 64.27, "mean_bond_A_and_coordination": {"Ba": [2.829, 11.9], "Ti": [1.952, 5.1]}, "framework's_bonds": {"ideal": 24, "lost": 0, "new": 0}, "largest_shift_from_an_ideal_site_A": 0.19, "HSE06_gap_eV": 3.87}}, "run_times": ["a search with the learned potential PET-MAD, 3 runs (20 to 40 atoms): 81 to 162 s each on 16 vCPUs (AMD EPYC).", "PBEsol relaxation in VASP, 2 runs (40 atoms): 352 to 468 s each on 32 vCPUs (AMD EPYC).", "PBEsol forces on displaced atoms in VASP (40 atoms): 1,438 s on 32 vCPUs (AMD EPYC).", "r²SCAN+rVV10 relaxation in VASP (40 atoms): 1,411 s on 32 vCPUs (Intel Xeon).", "PBEsol permittivity and Born charges by perturbation theory in VASP, 2 runs (40 atoms): 1,648 to 1,901 s each on 32 vCPUs (AMD EPYC).", "r²SCAN+rVV10 forces on displaced atoms in VASP, 2 runs (40 atoms): 804 to 1,386 s each on 32 vCPUs (AMD EPYC).", "r²SCAN+rVV10 relaxation under constant forces in VASP, 2 runs (40 atoms): 1,716 to 1,719 s each on 32 vCPUs (AMD EPYC).", "r²SCAN+rVV10 levels on a fine mesh in VASP (40 atoms): 1,061 s on 32 vCPUs (AMD EPYC).", "PBEsol relaxation under constant forces in VASP, 2 runs (40 atoms): 450 to 674 s each on 32 vCPUs (AMD EPYC).", "PBEsol levels on a fine mesh in VASP, 2 runs (40 atoms): 600 to 726 s each on 32 vCPUs (AMD EPYC, Intel Xeon).", "LDA relaxation in VASP (40 atoms): 644 s on 32 vCPUs (AMD EPYC).", "LDA forces on displaced atoms in VASP (40 atoms): 475 s on 32 vCPUs (Intel Xeon).", "LDA permittivity and Born charges by perturbation theory in VASP (40 atoms): 1,959 s on 32 vCPUs (AMD EPYC).", "LDA relaxation under constant forces in VASP, 2 runs (40 atoms): 430 to 1,272 s each on 32 vCPUs (AMD EPYC).", "LDA levels on a fine mesh in VASP (40 atoms): 516 s on 32 vCPUs (AMD EPYC).", "HSE06 single point in VASP, 3 runs (20 to 40 atoms): 371 to 923 s each on 32 vCPUs (AMD EPYC).", "dielectric-dependent hybrid single point in VASP (40 atoms): 1,157 s on 32 vCPUs (AMD EPYC).", "PBEsol relaxation in VASP, 6 runs (20 atoms): 125 to 316 s each on 16 vCPUs (AMD EPYC, Intel Xeon).", "PBEsol forces on displaced atoms in VASP, 4 runs (20 atoms): 767 to 1,289 s each on 16 vCPUs (AMD EPYC).", "r²SCAN+rVV10 relaxation in VASP, 3 runs (20 atoms): 293 to 1,237 s each on 16 vCPUs (AMD EPYC).", "PBEsol permittivity and Born charges by perturbation theory in VASP, 2 runs (20 atoms): 1,120 to 1,308 s each on 16 vCPUs (AMD EPYC, Intel Xeon).", "r²SCAN+rVV10 forces on displaced atoms in VASP, 5 runs (20 atoms): 593 to 859 s each on 16 vCPUs (AMD EPYC).", "LDA relaxation in VASP, 2 runs (20 atoms): 174 to 856 s each on 16 vCPUs (AMD EPYC, Intel Xeon).", "LDA forces on displaced atoms in VASP, 3 runs (20 atoms): 135 to 547 s each on 16 vCPUs (AMD EPYC).", "PBEsol levels on a fine mesh in VASP, 2 runs (20 atoms): 176 to 291 s each on 16 vCPUs (AMD EPYC)."]}